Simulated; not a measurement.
{"series": "Thermal ALD from Co(iPr-dad)2 and SiH4", "what_changes": "the film or its face", "about": "These values are gathered from the members' own records, and the series may have further members that aren't given here. A pair of members is compared in the methods that have both. The methods disagree on it if two put it in opposite orders, each by more than any stated margin, and it's otherwise too close to tell if one is within that margin. Signs are counted likewise. A percentage is null where the mean size is within the margin. Agreement between methods doesn't show that they're right.", "quantities": [{"quantity": "the lowest temperature at which one dose of the precursor by itself leaves a C atom a nm² in broken ligands, in K", "methods_and_checks": ["Our own mean-field simulations of thermal ALD on one face of the film, every 25 °C from 50 to 650 °C, with rate constants from plane-wave DFT: rev-vdW-DF2's structures and vibrations, and each functional's single points. Doses are 10 Pa of the precursor for 2 s and 100 Pa of each co-reactant for 10 s. optB88-vdW is close kin to rev-vdW-DF2, and RPBE has no dispersion, which can give a molecule a false barrier to landing. The model has only the film's own surface and buries free carbon only where a quantity says so, so it can miss the decomposition that ends a real window. It assumes that by-products never return, so that an uphill cycle can run, that a dose of Si or B limits itself, and that just one layer of a compound film can react in a cycle, and mixes freely. It also assumes that H and a co-reactant's own species don't crowd the precursor's, though in DFT's layers they do. Many windows rest on that, so a note gives rev-vdW-DF2's value with shared crowding where it differs. Each cycle has its own list of steps, whose choice can change a carbon-bearing precursor's growth hundreds of times, and decide whether there is any. A full layer can jam, since a step's products need their whole size in it, which can give a false lack of growth. Growth can be very sensitive to those sizes: making one residue 7% smaller cut one cycle's a hundredfold, and giving fragments that differ only in H their own sizes, in place of one, moved some onsets by over 200 K, in several functionals alike. Growth counts as the film's where it's near its composition, the precursor doesn't go on depositing with its residues, and no one foreign solid stays favoured, with over one atom a nm² of its foreign elements on the face, through all the doses (in unlimited growth, the precursor's) of the last cycle, or of most of the last ones where they swing. One usually is after some dose, so a real film may be impure. Growth doesn't count as self-limited where a longer dose of the precursor, or of a co-reactant with Al or Zn, was found to raise the deposit steeply, to several layers. All four functionals put every checked deposition from a halide, a carbonyl or RuO4 too far uphill, by about half of its enthalpy's mean size, so a lack of growth, or etching, may be false even where they agree. This model missed our pass mark against published processes (70% of each outcome right, and temperatures within 50 K, better than guessing their median and 75% in order). So did an earlier version, whose cases guided its changes. It ran at its own doses, on flat faces, and is fitted to no case, but wasn't built blind to any. Growth counted, self-limited or not, at any temperature that the paper tried, unless one foreign solid stayed favoured. The figures are rev-vdW-DF2's. Its new cases are too few for a pass. Of 6 processes that grew the metal, it grew it in 3, but all of those are just old cases with one more dose. In 6 that grew an oxide or a nitride, it grew no metal, but nothing else either. For 7 precursors, its temperatures of decomposition were a mean 219 K from the published ones (42% of the absolute temperature; +162 K with its sign), or 120 K (23%; +40 K) if their carbon can become graphite, against 85 K for guessing their median. Many of the published ones are only upper bounds, and one is disputed. On the old cases, which are no test of the changes, it grew the metal in 19 of the 24 that did (RPBE in 4, and rev-vdW-DF2 in 2 if every adsorbate crowds every other), and wrongly in 3 of the 11 that didn't. It was off by 78 K (16%; +58 K) in 18 lowest reported temperatures of growth, against 47 K for guessing, and by 267 K (50%; +255 K) in 8 of decomposition, or 126 K (24%; +37 K) with graphite, against 86 K. Temperatures outside 50 to 650 °C count as those ends, and without graphite 9 of the 15 precursors didn't decompose below 650 °C. Most of the processes that grew the metal burn the ligands of Ru, Rh or Ir, and none confirms the model's growth from a chloride, or of a silicide or an aluminide. The model also missed our pass mark on published processes for Co, Cu, Ni, Pt, W and four nitrides, with no silicide or aluminide among them. They were listed beforehand, but the model was then changed after runs on closely related cycles, and a few weren't calculated. In rev-vdW-DF2 it grew the metal in 13 of 15 that did (7 if every adsorbate crowds every other, and 4 in RPBE), though two of those were only a Cu precursor's own decomposition. The count stayed at 13 until more of nitrogen's steps were added, which made it 14, but that came after these results had been seen, so the gain is no test. It grew the metal in just 2 of 12 more that had been set aside as poorer tests. It grew a conducting nitride in 2 of 10 that did, and only from 450 °C. Of 28 that gave an oxide, another nitride or nothing, it wrongly grew the conductor in 11 (4 with that crowding), and nothing in 14. With O₂ or O₃ as the only co-reactant, all 12 processes of Co, Cu, Ni and W really gave oxides, but it gave the metal in 7. It was off by a mean 122 K (23% of the absolute temperature; +89 K with its sign) in 11 lowest reported temperatures of growth, most of all on the nitrides, against 79 K for guessing their median. In 11 temperatures of decomposition, many only bounds and none on Cu or Ni, it was off by 264 K (51%; +264 K), or 135 K (26%; +84 K) with graphite, against 66 K. Those figures count as 650 °C the 2 that didn't grow below that, and the 7 that didn't decompose (1 with graphite)."], "members": [{"member": "CoSi(100)", "note": "None up to 923 K in RPBE. Perhaps lower in rev-vdW-DF2, r²SCAN+rVV10 and optB88-vdW. At 525 °C in optB88-vdW the deposit rises in step with the precursor's dose, though the precursor alone deposits almost nothing. That run has only the shared steps, and may crowd the precursor's own O, N or Si differently, so either result may be false. The precursor's carbon has no sink in the model's main runs, so any that stays shuts the face, and limits the growth by assumption. A lack of deposition by the precursor alone, or a window's upper end, is therefore no sign that it's stable. In the other limit, if its carbon can also become graphite with no barrier, which may be too easy, the precursor alone first goes on depositing at 275 °C in rev-vdW-DF2. Only bare C atoms and chains become graphite, so any other fragments can jam the face, and delay that by over 100 K.", "rev-vdW-DF2": 323.0, "r²SCAN+rVV10": 323.0, "optB88-vdW": 323.0}, {"member": "CoSi₂(110)", "note": "None up to 923 K in RPBE. Perhaps lower in rev-vdW-DF2, r²SCAN+rVV10 and optB88-vdW. The precursor's carbon has no sink in the model's main runs, so any that stays shuts the face, and limits the growth by assumption. A lack of deposition by the precursor alone, or a window's upper end, is therefore no sign that it's stable. In the other limit, if its carbon can also become graphite with no barrier, which may be too easy, the precursor alone first goes on depositing at 500 °C in rev-vdW-DF2. Only bare C atoms and chains become graphite, so any other fragments can jam the face, and delay that by over 100 K.", "rev-vdW-DF2": 323.0, "r²SCAN+rVV10": 323.0, "optB88-vdW": 323.0}, {"member": "CoSi₂(111)", "note": "None up to 923 K in RPBE. Perhaps lower in rev-vdW-DF2, r²SCAN+rVV10 and optB88-vdW. Any metal from the precursor by itself grows at this compound face's rates, though it would soon cover the face, so such growth may be false. The precursor's carbon has no sink in the model's main runs, so any that stays shuts the face, and limits the growth by assumption. A lack of deposition by the precursor alone, or a window's upper end, is therefore no sign that it's stable. In the other limit, if its carbon can also become graphite with no barrier, which may be too easy, the precursor alone still stops up to 650 °C in rev-vdW-DF2. Other residues, or fragments that don't reach bare C, can still shut the face, so that is no sign of stability either.", "rev-vdW-DF2": 323.0, "r²SCAN+rVV10": 323.0, "optB88-vdW": 323.0}], "agreement": {"margin": 25.0, "all methods": {"on_each_member's_sign": {"agree": 3, "disagree": 0}, "on_each_pair's_order": {"agree": 0, "disagree": 0, "too_close_to_tell": 3}}, "r²SCAN+rVV10 against rev-vdW-DF2": {"on_each_member's_sign": {"agree": 3, "disagree": 0}, "on_each_pair's_order": {"agree": 0, "disagree": 0, "too_close_to_tell": 3}, "mean_difference": 0.0, "mean_absolute_difference_as_percent_of_the_mean_size": 0.0, "mean_absolute_difference_in_changes_between_members_as_percent_of_their_mean_size": null}, "optB88-vdW against rev-vdW-DF2": {"on_each_member's_sign": {"agree": 3, "disagree": 0}, "on_each_pair's_order": {"agree": 0, "disagree": 0, "too_close_to_tell": 3}, "mean_difference": 0.0, "mean_absolute_difference_as_percent_of_the_mean_size": 0.0, "mean_absolute_difference_in_changes_between_members_as_percent_of_their_mean_size": null}}}, {"quantity": "the lowest temperature at which the precursor by itself goes on depositing if its carbon can also become graphite with no barrier, in K", "methods_and_checks": ["Our own mean-field simulations of thermal ALD on one face of the film, every 25 °C from 50 to 650 °C, with rate constants from plane-wave DFT: rev-vdW-DF2's structures and vibrations, and each functional's single points. Doses are 10 Pa of the precursor for 2 s and 100 Pa of each co-reactant for 10 s. optB88-vdW is close kin to rev-vdW-DF2, and RPBE has no dispersion, which can give a molecule a false barrier to landing. The model has only the film's own surface and buries free carbon only where a quantity says so, so it can miss the decomposition that ends a real window. It assumes that by-products never return, so that an uphill cycle can run, that a dose of Si or B limits itself, and that just one layer of a compound film can react in a cycle, and mixes freely. It also assumes that H and a co-reactant's own species don't crowd the precursor's, though in DFT's layers they do. Many windows rest on that, so a note gives rev-vdW-DF2's value with shared crowding where it differs. Each cycle has its own list of steps, whose choice can change a carbon-bearing precursor's growth hundreds of times, and decide whether there is any. A full layer can jam, since a step's products need their whole size in it, which can give a false lack of growth. Growth can be very sensitive to those sizes: making one residue 7% smaller cut one cycle's a hundredfold, and giving fragments that differ only in H their own sizes, in place of one, moved some onsets by over 200 K, in several functionals alike. Growth counts as the film's where it's near its composition, the precursor doesn't go on depositing with its residues, and no one foreign solid stays favoured, with over one atom a nm² of its foreign elements on the face, through all the doses (in unlimited growth, the precursor's) of the last cycle, or of most of the last ones where they swing. One usually is after some dose, so a real film may be impure. Growth doesn't count as self-limited where a longer dose of the precursor, or of a co-reactant with Al or Zn, was found to raise the deposit steeply, to several layers. All four functionals put every checked deposition from a halide, a carbonyl or RuO4 too far uphill, by about half of its enthalpy's mean size, so a lack of growth, or etching, may be false even where they agree. This model missed our pass mark against published processes (70% of each outcome right, and temperatures within 50 K, better than guessing their median and 75% in order). So did an earlier version, whose cases guided its changes. It ran at its own doses, on flat faces, and is fitted to no case, but wasn't built blind to any. Growth counted, self-limited or not, at any temperature that the paper tried, unless one foreign solid stayed favoured. The figures are rev-vdW-DF2's. Its new cases are too few for a pass. Of 6 processes that grew the metal, it grew it in 3, but all of those are just old cases with one more dose. In 6 that grew an oxide or a nitride, it grew no metal, but nothing else either. For 7 precursors, its temperatures of decomposition were a mean 219 K from the published ones (42% of the absolute temperature; +162 K with its sign), or 120 K (23%; +40 K) if their carbon can become graphite, against 85 K for guessing their median. Many of the published ones are only upper bounds, and one is disputed. On the old cases, which are no test of the changes, it grew the metal in 19 of the 24 that did (RPBE in 4, and rev-vdW-DF2 in 2 if every adsorbate crowds every other), and wrongly in 3 of the 11 that didn't. It was off by 78 K (16%; +58 K) in 18 lowest reported temperatures of growth, against 47 K for guessing, and by 267 K (50%; +255 K) in 8 of decomposition, or 126 K (24%; +37 K) with graphite, against 86 K. Temperatures outside 50 to 650 °C count as those ends, and without graphite 9 of the 15 precursors didn't decompose below 650 °C. Most of the processes that grew the metal burn the ligands of Ru, Rh or Ir, and none confirms the model's growth from a chloride, or of a silicide or an aluminide. The model also missed our pass mark on published processes for Co, Cu, Ni, Pt, W and four nitrides, with no silicide or aluminide among them. They were listed beforehand, but the model was then changed after runs on closely related cycles, and a few weren't calculated. In rev-vdW-DF2 it grew the metal in 13 of 15 that did (7 if every adsorbate crowds every other, and 4 in RPBE), though two of those were only a Cu precursor's own decomposition. The count stayed at 13 until more of nitrogen's steps were added, which made it 14, but that came after these results had been seen, so the gain is no test. It grew the metal in just 2 of 12 more that had been set aside as poorer tests. It grew a conducting nitride in 2 of 10 that did, and only from 450 °C. Of 28 that gave an oxide, another nitride or nothing, it wrongly grew the conductor in 11 (4 with that crowding), and nothing in 14. With O₂ or O₃ as the only co-reactant, all 12 processes of Co, Cu, Ni and W really gave oxides, but it gave the metal in 7. It was off by a mean 122 K (23% of the absolute temperature; +89 K with its sign) in 11 lowest reported temperatures of growth, most of all on the nitrides, against 79 K for guessing their median. In 11 temperatures of decomposition, many only bounds and none on Cu or Ni, it was off by 264 K (51%; +264 K), or 135 K (26%; +84 K) with graphite, against 66 K. Those figures count as 650 °C the 2 that didn't grow below that, and the 7 that didn't decompose (1 with graphite)."], "members": [{"member": "CoSi(100)", "note": "No temperature can be given in RPBE. At 525 °C in optB88-vdW the deposit rises in step with the precursor's dose, though the precursor alone deposits almost nothing. That run has only the shared steps, and may crowd the precursor's own O, N or Si differently, so either result may be false. The precursor's carbon has no sink in the model's main runs, so any that stays shuts the face, and limits the growth by assumption. A lack of deposition by the precursor alone, or a window's upper end, is therefore no sign that it's stable. In the other limit, if its carbon can also become graphite with no barrier, which may be too easy, the precursor alone first goes on depositing at 275 °C in rev-vdW-DF2. Only bare C atoms and chains become graphite, so any other fragments can jam the face, and delay that by over 100 K.", "rev-vdW-DF2": 548.0, "r²SCAN+rVV10": 573.0, "optB88-vdW": 573.0}, {"member": "CoSi₂(110)", "note": "No temperature can be given in RPBE. With shared crowding, none. The precursor's carbon has no sink in the model's main runs, so any that stays shuts the face, and limits the growth by assumption. A lack of deposition by the precursor alone, or a window's upper end, is therefore no sign that it's stable. In the other limit, if its carbon can also become graphite with no barrier, which may be too easy, the precursor alone first goes on depositing at 500 °C in rev-vdW-DF2. Only bare C atoms and chains become graphite, so any other fragments can jam the face, and delay that by over 100 K.", "rev-vdW-DF2": 773.0, "r²SCAN+rVV10": 848.0, "optB88-vdW": 773.0}, {"member": "CoSi₂(111)", "note": "No temperature can be given in rev-vdW-DF2, r²SCAN+rVV10 and RPBE. Any metal from the precursor by itself grows at this compound face's rates, though it would soon cover the face, so such growth may be false. The precursor's carbon has no sink in the model's main runs, so any that stays shuts the face, and limits the growth by assumption. A lack of deposition by the precursor alone, or a window's upper end, is therefore no sign that it's stable. In the other limit, if its carbon can also become graphite with no barrier, which may be too easy, the precursor alone still stops up to 650 °C in rev-vdW-DF2. Other residues, or fragments that don't reach bare C, can still shut the face, so that is no sign of stability either.", "optB88-vdW": 873.0}], "agreement": {"margin": 25.0, "all methods": {"on_each_member's_sign": {"agree": 2, "disagree": 0}, "on_each_pair's_order": {"agree": 1, "disagree": 0}}, "rev-vdW-DF2 against optB88-vdW": {"on_each_member's_sign": {"agree": 2, "disagree": 0}, "on_each_pair's_order": {"agree": 1, "disagree": 0}, "mean_difference": -12.5, "mean_absolute_difference_as_percent_of_the_mean_size": 1.9, "mean_absolute_difference_in_changes_between_members_as_percent_of_their_mean_size": 12.5}, "r²SCAN+rVV10 against optB88-vdW": {"on_each_member's_sign": {"agree": 2, "disagree": 0}, "on_each_pair's_order": {"agree": 1, "disagree": 0}, "mean_difference": 37.5, "mean_absolute_difference_as_percent_of_the_mean_size": 5.6, "mean_absolute_difference_in_changes_between_members_as_percent_of_their_mean_size": 37.5}}}, {"quantity": "the width of the film's window of self-limited growth up to 400 °C, in K (25 for each temperature in it)", "methods_and_checks": ["Our own mean-field simulations of thermal ALD on one face of the film, every 25 °C from 50 to 650 °C, with rate constants from plane-wave DFT: rev-vdW-DF2's structures and vibrations, and each functional's single points. Doses are 10 Pa of the precursor for 2 s and 100 Pa of each co-reactant for 10 s. optB88-vdW is close kin to rev-vdW-DF2, and RPBE has no dispersion, which can give a molecule a false barrier to landing. The model has only the film's own surface and buries free carbon only where a quantity says so, so it can miss the decomposition that ends a real window. It assumes that by-products never return, so that an uphill cycle can run, that a dose of Si or B limits itself, and that just one layer of a compound film can react in a cycle, and mixes freely. It also assumes that H and a co-reactant's own species don't crowd the precursor's, though in DFT's layers they do. Many windows rest on that, so a note gives rev-vdW-DF2's value with shared crowding where it differs. Each cycle has its own list of steps, whose choice can change a carbon-bearing precursor's growth hundreds of times, and decide whether there is any. A full layer can jam, since a step's products need their whole size in it, which can give a false lack of growth. Growth can be very sensitive to those sizes: making one residue 7% smaller cut one cycle's a hundredfold, and giving fragments that differ only in H their own sizes, in place of one, moved some onsets by over 200 K, in several functionals alike. Growth counts as the film's where it's near its composition, the precursor doesn't go on depositing with its residues, and no one foreign solid stays favoured, with over one atom a nm² of its foreign elements on the face, through all the doses (in unlimited growth, the precursor's) of the last cycle, or of most of the last ones where they swing. One usually is after some dose, so a real film may be impure. Growth doesn't count as self-limited where a longer dose of the precursor, or of a co-reactant with Al or Zn, was found to raise the deposit steeply, to several layers. All four functionals put every checked deposition from a halide, a carbonyl or RuO4 too far uphill, by about half of its enthalpy's mean size, so a lack of growth, or etching, may be false even where they agree. This model missed our pass mark against published processes (70% of each outcome right, and temperatures within 50 K, better than guessing their median and 75% in order). So did an earlier version, whose cases guided its changes. It ran at its own doses, on flat faces, and is fitted to no case, but wasn't built blind to any. Growth counted, self-limited or not, at any temperature that the paper tried, unless one foreign solid stayed favoured. The figures are rev-vdW-DF2's. Its new cases are too few for a pass. Of 6 processes that grew the metal, it grew it in 3, but all of those are just old cases with one more dose. In 6 that grew an oxide or a nitride, it grew no metal, but nothing else either. For 7 precursors, its temperatures of decomposition were a mean 219 K from the published ones (42% of the absolute temperature; +162 K with its sign), or 120 K (23%; +40 K) if their carbon can become graphite, against 85 K for guessing their median. Many of the published ones are only upper bounds, and one is disputed. On the old cases, which are no test of the changes, it grew the metal in 19 of the 24 that did (RPBE in 4, and rev-vdW-DF2 in 2 if every adsorbate crowds every other), and wrongly in 3 of the 11 that didn't. It was off by 78 K (16%; +58 K) in 18 lowest reported temperatures of growth, against 47 K for guessing, and by 267 K (50%; +255 K) in 8 of decomposition, or 126 K (24%; +37 K) with graphite, against 86 K. Temperatures outside 50 to 650 °C count as those ends, and without graphite 9 of the 15 precursors didn't decompose below 650 °C. Most of the processes that grew the metal burn the ligands of Ru, Rh or Ir, and none confirms the model's growth from a chloride, or of a silicide or an aluminide. The model also missed our pass mark on published processes for Co, Cu, Ni, Pt, W and four nitrides, with no silicide or aluminide among them. They were listed beforehand, but the model was then changed after runs on closely related cycles, and a few weren't calculated. In rev-vdW-DF2 it grew the metal in 13 of 15 that did (7 if every adsorbate crowds every other, and 4 in RPBE), though two of those were only a Cu precursor's own decomposition. The count stayed at 13 until more of nitrogen's steps were added, which made it 14, but that came after these results had been seen, so the gain is no test. It grew the metal in just 2 of 12 more that had been set aside as poorer tests. It grew a conducting nitride in 2 of 10 that did, and only from 450 °C. Of 28 that gave an oxide, another nitride or nothing, it wrongly grew the conductor in 11 (4 with that crowding), and nothing in 14. With O₂ or O₃ as the only co-reactant, all 12 processes of Co, Cu, Ni and W really gave oxides, but it gave the metal in 7. It was off by a mean 122 K (23% of the absolute temperature; +89 K with its sign) in 11 lowest reported temperatures of growth, most of all on the nitrides, against 79 K for guessing their median. In 11 temperatures of decomposition, many only bounds and none on Cu or Ni, it was off by 264 K (51%; +264 K), or 135 K (26%; +84 K) with graphite, against 66 K. Those figures count as 650 °C the 2 that didn't grow below that, and the 7 that didn't decompose (1 with graphite)."], "members": [{"member": "CoSi(100)", "note": "At 525 °C in optB88-vdW the deposit rises in step with the precursor's dose, though the precursor alone deposits almost nothing. That run has only the shared steps, and may crowd the precursor's own O, N or Si differently, so either result may be false. The precursor's carbon has no sink in the model's main runs, so any that stays shuts the face, and limits the growth by assumption. A lack of deposition by the precursor alone, or a window's upper end, is therefore no sign that it's stable. In the other limit, if its carbon can also become graphite with no barrier, which may be too easy, the precursor alone first goes on depositing at 275 °C in rev-vdW-DF2. Only bare C atoms and chains become graphite, so any other fragments can jam the face, and delay that by over 100 K. Growth counts as self-limited at 575 to 600 °C in optB88-vdW, but may not be saturated, since at up to 100 K less the deposit rises steeply with a longer dose.", "rev-vdW-DF2": 0.0, "r²SCAN+rVV10": 0.0, "optB88-vdW": 0.0, "RPBE": 0.0}, {"member": "CoSi₂(110)", "note": "The precursor's carbon has no sink in the model's main runs, so any that stays shuts the face, and limits the growth by assumption. A lack of deposition by the precursor alone, or a window's upper end, is therefore no sign that it's stable. In the other limit, if its carbon can also become graphite with no barrier, which may be too easy, the precursor alone first goes on depositing at 500 °C in rev-vdW-DF2. Only bare C atoms and chains become graphite, so any other fragments can jam the face, and delay that by over 100 K.", "rev-vdW-DF2": 0.0, "r²SCAN+rVV10": 0.0, "optB88-vdW": 0.0, "RPBE": 0.0}, {"member": "CoSi₂(111)", "note": "Any metal from the precursor by itself grows at this compound face's rates, though it would soon cover the face, so such growth may be false. The precursor's carbon has no sink in the model's main runs, so any that stays shuts the face, and limits the growth by assumption. A lack of deposition by the precursor alone, or a window's upper end, is therefore no sign that it's stable. In the other limit, if its carbon can also become graphite with no barrier, which may be too easy, the precursor alone still stops up to 650 °C in rev-vdW-DF2. Other residues, or fragments that don't reach bare C, can still shut the face, so that is no sign of stability either.", "rev-vdW-DF2": 0.0, "r²SCAN+rVV10": 0.0, "optB88-vdW": 0.0, "RPBE": 0.0}], "agreement": {"margin": 25.0, "all methods but RPBE": {"on_each_member's_sign": {"agree": 0, "disagree": 0, "too_close_to_tell": 3}, "on_each_pair's_order": {"agree": 0, "disagree": 0, "too_close_to_tell": 3}}, "all methods": {"on_each_member's_sign": {"agree": 0, "disagree": 0, "too_close_to_tell": 3}, "on_each_pair's_order": {"agree": 0, "disagree": 0, "too_close_to_tell": 3}}, "r²SCAN+rVV10 against rev-vdW-DF2": {"on_each_member's_sign": {"agree": 0, "disagree": 0, "too_close_to_tell": 3}, "on_each_pair's_order": {"agree": 0, "disagree": 0, "too_close_to_tell": 3}, "mean_difference": 0.0, "mean_absolute_difference_as_percent_of_the_mean_size": null, "mean_absolute_difference_in_changes_between_members_as_percent_of_their_mean_size": null}, "optB88-vdW against rev-vdW-DF2": {"on_each_member's_sign": {"agree": 0, "disagree": 0, "too_close_to_tell": 3}, "on_each_pair's_order": {"agree": 0, "disagree": 0, "too_close_to_tell": 3}, "mean_difference": 0.0, "mean_absolute_difference_as_percent_of_the_mean_size": null, "mean_absolute_difference_in_changes_between_members_as_percent_of_their_mean_size": null}, "RPBE against rev-vdW-DF2": {"on_each_member's_sign": {"agree": 0, "disagree": 0, "too_close_to_tell": 3}, "on_each_pair's_order": {"agree": 0, "disagree": 0, "too_close_to_tell": 3}, "mean_difference": 0.0, "mean_absolute_difference_as_percent_of_the_mean_size": null, "mean_absolute_difference_in_changes_between_members_as_percent_of_their_mean_size": null}}}]}